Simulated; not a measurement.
{"formula": "La5BiSb4", "space_group": "R-3m", "property": "plasma frequency and Fermi velocity", "method": {"name": "r²SCAN+rVV10", "program": "The DFT code and BoltzTraP2 26.3.1", "known_error": "In our tests on 28 metals, its plasma frequencies missed the measured ones by 13% in the median and were mostly too high, most of all in the magnets Fe and FeSn, at 1.7 and 2.6 times the measured."}, "notes": ["BoltzTraP2 interpolated the bands from 1169 irreducible k-points. The sums over the Fermi surface are at 300 K, without spin–orbit coupling. The plasma frequency is Drude's, unscreened. All electrons are taken to have one mean free path λ, which isn't calculated. Correlations that make electrons heavier are left out."], "caution": "Some of these results are doubtful; see the notes after them.", "structure": {"cell": {"a": 4.631, "c": 56.744}, "sites": [["La", "3a", 0, 0, 0], ["La", "6c", 0, 0, 0.2009], ["La", "6c", 0, 0, 0.3996], ["Bi", "3b", 0, 0, 0.5], ["Sb", "6c", 0, 0, 0.0995], ["Sb", "6c", 0, 0, 0.3002]], "relaxed_in": "r²SCAN+rVV10", "starting_structure": "a guess, made by putting other elements into another crystal's structure, and relaxing or resizing it with learned potentials"}, "values": {"plasma_frequency_eV": 1.02, "rms_fermi_velocity_1e5_m_per_s": 4.26, "resistivity_times_mean_free_path_1e-16_ohm_m2": 207, "lowest_plasma_frequency_eV": 1.02, "highest_plasma_frequency_eV": 1.03, "resistivity_times_mean_free_path_along_best_axis_1e-16_ohm_m2": 206, "resistivity_times_mean_free_path_along_worst_axis_1e-16_ohm_m2": 208}, "ground_state": {"method": "r²SCAN+rVV10", "program": "dft", "energy_above_hull_meV_per_atom": 0, "magnetic_order": "none"}, "notes_on_the_results": {"notes": ["The plasma frequency is 1.02 eV in the ab plane and 1.03 along c, with a root mean square of 1.02. On their own k-mesh, these sums have 0.078 states per eV and atom at the Fermi level.", "The resistivity times λ is 208 × 10⁻¹⁶ Ω m² in the ab plane and 206 along c, with a harmonic mean of 207.", "In this method it has few carriers, whose number rests on a slight overlap of the bands, so these figures are only rough.", "The remaining notes are on the crystal's structure and ground state.", "Spin–orbit coupling takes the ground state's density of states at the Fermi level from 0.08 to 0.13 per eV per atom."]}, "run_times": {"this_property": ["r²SCAN+rVV10 single point with band energies, 9 runs (10 atoms, 169 k-points): from 10 s (bands at 28 k-points) to 83 s (bands at 1,169 k-points) on 16 vCPUs (AMD EPYC), summing to 5.5 min.", "BoltzTraP2, band interpolation and Boltzmann transport, 5 runs (10 atoms, 7 bands): from 2 s (165 irreducible k-points) to 9 s (1,169 irreducible k-points) on 4 vCPUs (AMD EPYC), summing to 23 s.", "Together these used 90 vCPU-minutes."]}}